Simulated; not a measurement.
{"series": "Adsorption of the hydrides of C, N, O and F on bare tetragonal SrTiO₃(001), SrO-ended", "what_changes": "the element", "about": "These values are gathered from the members' own records, and the series may have further members that aren't given here. A pair of members is compared in the methods that have both. The methods disagree on it if two put it in opposite orders, each by more than any stated margin, and it's otherwise too close to tell if one is within that margin. Signs are counted likewise. A percentage is null where the mean size is within the margin. Agreement between methods doesn't show that they're right.", "quantities": [{"quantity": "adsorption energy, in eV", "methods_and_checks": ["Plane-wave PAW DFT, with one adsorbate in a periodic slab's cell. A learned potential proposed the poses, r²SCAN+rVV10 relaxed the best, and the other functionals took its lowest structure, which they relaxed again on metals and left as it was elsewhere, so another form may be lower in them. Each value is for the lowest structure found in which the adsorbate stays whole, counted from the clean slab and the free adsorbate, and is negative for binding. A member that reacted in every start, or in effect in its lowest structure, is missing. Reactions weren't searched for and no barrier was calculated, so a member with no remark on a lower product may be only metastable too. Members can also differ in their cell, as each one's coverage shows, and unlike surfaces in their slab's thickness and in how fully they're ended."], "members": [{"member": "CH4", "note": "0.8 per nm²; C bonded to the surface's Sr at 3.10 Å", "r²SCAN+rVV10": -0.24, "rev-vdW-DF2": -0.19, "RPBE-D3": -0.24, "HSE06-D3": -0.29, "ωB97M-V": -0.24}, {"member": "NH3", "note": "0.8 per nm²; N bonded to the surface's Sr at 2.71 Å, hydrogen-bonded", "r²SCAN+rVV10": -0.74, "rev-vdW-DF2": -0.65, "RPBE-D3": -0.63, "HSE06-D3": -0.78, "ωB97M-V": -0.7}, {"member": "H2O", "note": "0.8 per nm²; O bonded to the surface's Sr at 2.71 Å, hydrogen-bonded; the search also met a lower product of a reaction, at -1.47 eV in r²SCAN+rVV10", "r²SCAN+rVV10": -1.13, "rev-vdW-DF2": -1.0, "RPBE-D3": -0.9, "HSE06-D3": -1.11, "ωB97M-V": -0.99}], "agreement": {"margin": 0.05, "all methods": {"on_each_member's_sign": {"agree": 3, "disagree": 0}, "on_each_pair's_order": {"agree": 3, "disagree": 0}}, "rev-vdW-DF2 against r²SCAN+rVV10": {"on_each_member's_sign": {"agree": 3, "disagree": 0}, "on_each_pair's_order": {"agree": 3, "disagree": 0}, "mean_difference": 0.09, "mean_absolute_difference_as_percent_of_the_mean_size": 12.8, "mean_absolute_difference_in_changes_between_members_as_percent_of_their_mean_size": 9.0}, "RPBE-D3 against r²SCAN+rVV10": {"on_each_member's_sign": {"agree": 3, "disagree": 0}, "on_each_pair's_order": {"agree": 3, "disagree": 0}, "mean_difference": 0.113, "mean_absolute_difference_as_percent_of_the_mean_size": 16.1, "mean_absolute_difference_in_changes_between_members_as_percent_of_their_mean_size": 25.8}, "HSE06-D3 against r²SCAN+rVV10": {"on_each_member's_sign": {"agree": 3, "disagree": 0}, "on_each_pair's_order": {"agree": 3, "disagree": 0}, "mean_difference": -0.0233, "mean_absolute_difference_as_percent_of_the_mean_size": 5.2, "mean_absolute_difference_in_changes_between_members_as_percent_of_their_mean_size": 7.9}, "ωB97M-V against r²SCAN+rVV10": {"on_each_member's_sign": {"agree": 3, "disagree": 0}, "on_each_pair's_order": {"agree": 3, "disagree": 0}, "mean_difference": 0.06, "mean_absolute_difference_as_percent_of_the_mean_size": 8.5, "mean_absolute_difference_in_changes_between_members_as_percent_of_their_mean_size": 15.7}}}]}